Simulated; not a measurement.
{"material": "R-3m Bi₂Te₂Se(0001) on Pnma Sb₂S₃(100)", "family": "junctions of semiconductors and insulators", "design": {"substrate": "Sb2S3", "film": "Bi2Te2Se", "fit": 1}, "method": "One abrupt interface between two stoichiometric slabs in vacuum, at 0 K, with the film strained to the substrate. Indices are on the axes of each space group's standard setting. Each crystal was relaxed beforehand in r²SCAN+rVV10 in VASP. The learned potential PET-MAD ranked its faces and endings, and with D3 chose the arrangement, and but for magnetic metals and some other magnets set the film's thinning and inner displacements and each slab's far face, which DFT holds as they are. r²SCAN+rVV10 in our DFT code (PAW, 480 eV, dipole correction) relaxed up to 6 Å on each side of the interface, and the same atoms of each slab alone, for up to three pairs of endings. The values are those of the pair with the highest work of separation less the cost of its two cuts, which is the potential's less what the bare slabs gain in DFT. Band edges are those of the unstrained bulk crystals in HSE06, plus any spin–orbit shift, lined up by the atoms' potentials in each slab's middle, and followed to the interface along any field there. The spin–orbit shifts of Bi₂Te₂Se are HSE06's own, on that build. They're how far the whole zone's edges move, against the mean potential, when the coupling is turned on. The spin–orbit shifts of Sb₂S₃ are from r²SCAN in VASP.", "check_against_measurements": {"summary": "The valence offsets were compared with published measurements on 103 pairs, whatever face was measured, and the conduction offsets on 40, many of them derived from measured gaps. They were 0.91 and 0.93 eV off (root mean square). Half of the valence offsets were within 0.38 eV, but 19 missed by over 1 eV, and the worst by 3.9 eV. Sorted afterwards, those with a face that is said to be made neutral by a partly filled plane, or with a warning of a field, did no better than predicting no change, and those with a gap of over 6 eV were about 1.2 eV off. The work and the dipole are unchecked. About a fifth of the library was added after this comparison: most of its magnets, ordered alloys and semimetals, every crystal of over 24 atoms, and those with Pr, Nd or a noble gas.", "properties": {"valence offset": {"bar": "missed, with a mean error in a change of 0.92 eV, against a bar of 0.35 and 1.76 for predicting no change", "least_change_taken_as_resolved": "0.95 eV"}, "conduction offset": {"bar": "missed, with a mean error in a change of 0.70 eV, against a bar of 0.35 and 1.42 for predicting no change", "least_change_taken_as_resolved": "0.95 eV"}}}, "known_limit": "Our DFT code often warns that a k-mesh, which is shifted off Γ, lacks the crystal's symmetry. For 107 bulk crystals with that warning, the HSE06 gaps were within 0.1 eV of VASP's. Its effect on the slabs is untested.", "warnings": ["Nothing tests how far the two crystals would react in time, or whether this interface could be grown. Other faces, endings or oxygen contents can give very different values."], "caution": "Some of these results are doubtful; see the notes after them.", "substrate": {"formula": "Sb2S3", "space_group": "Pnma", "lattice_lengths_A": [11.443, 3.839, 11.22], "face": "(100)", "cells_in_the_ending": 1, "outer_planes_before_relaxing": "S, SbS at 0.8 Å, SbS at 1.9 Å, SbS at 2.8 Å", "on_the_relaxed_bare_face": "each element's outermost atom lies at a depth of 0.0 Å for S and 0.7 Å for Sb", "hse06_gap_eV": 1.78, "r2scan_rvv10_gap_without_spin_orbit_coupling_eV": 1.47, "spin_orbit_coupling_included": true, "bare_ionisation_energy_eV": 5.79, "bare_electron_affinity_eV": 4.0}, "film": {"formula": "Bi2Te2Se", "space_group": "R-3m", "lattice_lengths_A": [4.306, 4.306, 30.945], "face": "(0001)", "cells_in_the_ending": 1, "outer_planes_before_relaxing": "Te, Bi at 1.8 Å", "on_the_relaxed_bare_face": "each element's outermost atom lies at a depth of 0.0 Å for Te, 1.7 Å for Bi and 3.5 Å for Se", "note": "The lattice lengths are the unstrained crystal's, and the bare levels the strained film's.", "hse06_gap_eV": 0.24, "r2scan_rvv10_gap_without_spin_orbit_coupling_eV": 0.54, "spin_orbit_coupling_included": true, "bare_ionisation_energy_eV": 5.51, "bare_electron_affinity_eV": 5.27}, "fit": "5 cells of Bi₂Te₂Se(0001) on 2 of Sb₂S₃(100), with [10-10] along [010], in 86.1 Å² and 155 atoms; the film is strained by +4.2% and +2.9% in the plane and −3.6% along its normal", "values": {"valence_offset_eV": 0.21, "conduction_offset_eV": -1.34, "work_of_separation_J_per_m2": 0.22, "shortest_distance_across_A": 3.57, "interface_dipole_eV": -0.07, "alignment": "straddling (type I), with the lower conduction edge in Bi₂Te₂Se and the higher valence edge in Bi₂Te₂Se"}, "standard_errors": {}, "definitions": {"valence_offset_eV": "The film's valence edge less the substrate's.", "conduction_offset_eV": "The film's conduction edge less the substrate's.", "work_of_separation_J_per_m2": "The energy to part the interface into two relaxed slabs, with the film still strained.", "shortest_distance_across_A": "The shortest distance between an atom of the substrate and one of the film.", "interface_dipole_eV": "How far joining raises the film's levels against the substrate's, from where a common vacuum level puts them."}, "search": ["the learned potential PET-MAD, with D3's dispersion, relaxed 32 placings, and has a work of separation of 0.22 J/m² for this one", "Sb₂S₃ ends, before relaxing and in one cell of its face, in S, SbS at 0.8 Å, SbS at 1.9 Å, SbS at 2.8 Å", "Bi₂Te₂Se ends, before relaxing and in one cell of its face, in Te, Bi at 1.8 Å"], "other_endings": [], "bonding": "shortest distance across 3.57 Å (Te–Sb, the film's atom first); contacts within 1.17 times their covalent radii and 0.7 Å of both atoms' shortest: none", "structure": {"cell_A": [[-7.678, 0.0, 0.0], [-3.839, -11.22, 0.0], [0.0, 0.0, 64.8]], "symbols": "S Sb S S Sb Sb S S Sb S S Sb S S Sb Sb S S Sb S S Sb S S Sb Sb S S Sb S S Sb S S Sb Sb S S Sb S S Sb S S Sb Sb S S Sb S S Sb S S Sb Sb S S Sb S S Sb S S Sb Sb S S Sb S S Sb S S Sb Sb S S Sb S Te Bi Se Bi Te Te Bi Se Bi Te Te Bi Se Bi Te Te Bi Se Bi Te Te Bi Se Bi Te Te Bi Se Bi Te Te Bi Se Bi Te Te Bi Se Bi Te Te Bi Se Bi Te Te Bi Se Bi Te Te Bi Se Bi Te Te Bi Se Bi Te Te Bi Se Bi Te Te Bi Se Bi Te Te Bi Se Bi Te", "substrate_atoms": 80, "positions_from_the_learned_potential_A": [[-6.73, -9.14, 6.71], [-4.81, -10.79, 7.4], [-4.81, -6.27, 7.45], [-6.72, -1.45, 8.52], [-6.73, -7.39, 8.64], [-4.8, -3.62, 9.39], [-4.8, -9.91, 9.67], [-6.72, -4.97, 10.42], [-6.73, -0.42, 10.76], [-4.8, -2.2, 11.44], [-6.72, -7.75, 12.44], [-4.8, -6.0, 13.09], [-4.8, -10.54, 13.36], [-6.72, -4.24, 14.21], [-6.72, -9.27, 14.46], [-4.8, -1.95, 15.11], [-4.8, -6.98, 15.36], [-6.72, -0.68, 16.21], [-6.72, -5.22, 16.48], [-4.8, -3.47, 17.13], [-6.72, -9.08, 18.16], [-4.8, -10.83, 18.81], [-4.8, -6.29, 19.08], [-6.72, -1.37, 19.93], [-6.72, -7.56, 20.18], [-4.8, -3.66, 20.83], [-4.8, -9.85, 21.08], [-6.72, -4.93, 21.93], [-6.72, -0.39, 22.2], [-4.8, -2.14, 22.85], [-6.71, -7.8, 23.86], [-4.78, -6.01, 24.53], [-4.78, -10.57, 24.86], [-6.71, -4.28, 25.61], [-6.71, -9.22, 25.9], [-4.81, -1.82, 26.58], [-4.81, -7.03, 26.79], [-6.72, -0.68, 27.79], [-6.71, -5.23, 27.86], [-4.78, -3.51, 28.53], [-10.57, -9.14, 6.71], [-8.65, -10.79, 7.4], [-8.65, -6.27, 7.45], [-2.88, -1.45, 8.52], [-2.89, -7.39, 8.64], [-8.64, -3.62, 9.39], [-8.64, -9.91, 9.67], [-2.88, -4.97, 10.42], [-2.89, -0.42, 10.76], [-0.97, -2.2, 11.44], [-2.88, -7.75, 12.44], [-8.64, -6.0, 13.09], [-8.64, -10.54, 13.36], [-2.88, -4.24, 14.21], [-10.56, -9.27, 14.46], [-0.96, -1.95, 15.11], [-8.64, -6.98, 15.36], [-2.88, -0.68, 16.21], [-2.88, -5.22, 16.48], [-8.64, -3.47, 17.13], [-10.56, -9.08, 18.16], [-8.64, -10.83, 18.81], [-8.64, -6.29, 19.08], [-2.88, -1.37, 19.93], [-2.88, -7.56, 20.18], [-8.64, -3.66, 20.83], [-8.64, -9.85, 21.08], [-2.88, -4.93, 21.93], [-2.88, -0.39, 22.2], [-0.96, -2.14, 22.85], [-2.87, -7.79, 23.89], [-8.63, -6.02, 24.53], [-8.65, -10.56, 24.85], [-2.88, -4.29, 25.61], [-10.55, -9.26, 25.93], [-0.95, -1.82, 26.59], [-8.61, -7.03, 26.79], [-2.88, -0.67, 27.72], [-2.88, -5.17, 27.9], [-8.65, -3.52, 28.54], [-0.43, -0.23, 58.09], [-1.7, -2.47, 56.42], [-2.97, -0.22, 54.63], [-8.08, -4.71, 52.88], [-1.67, -2.47, 51.19], [-2.98, -0.23, 48.17], [-8.09, -4.71, 46.49], [-1.68, -2.47, 44.71], [-2.96, -0.22, 42.94], [-4.23, -2.47, 41.26], [-1.7, -2.47, 38.23], [-2.97, -0.23, 36.55], [-0.4, -0.2, 34.78], [-1.64, -2.44, 33.04], [-2.92, -0.24, 31.33], [-4.27, -2.47, 58.09], [-5.54, -4.71, 56.42], [-6.81, -2.47, 54.63], [-4.24, -6.96, 52.88], [-5.51, -4.71, 51.19], [-6.82, -2.47, 48.17], [-4.25, -6.96, 46.49], [-5.52, -4.72, 44.71], [-6.8, -2.47, 42.94], [-8.06, -4.71, 41.26], [-5.54, -4.72, 38.23], [-6.81, -2.47, 36.55], [-4.26, -2.47, 34.8], [-5.54, -4.69, 33.03], [-6.77, -2.44, 31.37], [-4.27, -6.96, 58.09], [-5.54, -9.2, 56.42], [-6.81, -6.96, 54.63], [-0.4, -0.22, 52.88], [-5.51, -9.2, 51.19], [-6.82, -6.96, 48.17], [-0.41, -0.23, 46.49], [-5.52, -9.2, 44.71], [-6.8, -6.96, 42.94], [-8.06, -9.2, 41.26], [-5.54, -9.21, 38.23], [-6.81, -6.96, 36.55], [-4.22, -6.97, 34.79], [-5.49, -9.21, 32.97], [-6.78, -6.94, 31.31], [-8.11, -4.71, 58.09], [-9.38, -6.96, 56.42], [-2.97, -4.71, 54.63], [-8.08, -9.2, 52.88], [-9.34, -6.96, 51.19], [-2.98, -4.72, 48.17], [-8.09, -9.2, 46.49], [-9.36, -6.96, 44.71], [-2.96, -4.71, 42.94], [-4.23, -6.96, 41.26], [-9.38, -6.96, 38.23], [-2.97, -4.71, 36.55], [-8.09, -4.72, 34.8], [-9.36, -7.0, 33.01], [-2.94, -4.73, 31.43], [-8.11, -9.2, 58.09], [-5.54, -0.22, 56.42], [-10.64, -9.2, 54.63], [-4.24, -2.47, 52.88], [-5.51, -0.23, 51.19], [-10.66, -9.21, 48.17], [-4.25, -2.47, 46.49], [-5.52, -0.23, 44.71], [-10.63, -9.2, 42.94], [-0.39, -0.23, 41.26], [-5.54, -0.23, 38.23], [-10.65, -9.2, 36.55], [-8.04, -9.2, 34.8], [-5.48, -0.21, 33.0], [-10.59, -9.21, 31.27]], "relaxed_positions_A": [[-6.73, -9.14, 6.71], [-4.81, -10.79, 7.4], [-4.81, -6.27, 7.45], [-6.72, -1.45, 8.52], [-6.73, -7.39, 8.64], [-4.8, -3.62, 9.39], [-4.8, -9.91, 9.67], [-6.72, -4.97, 10.42], [-6.73, -0.42, 10.76], [-4.8, -2.2, 11.44], [-6.72, -7.75, 12.44], [-4.8, -6.0, 13.09], [-4.8, -10.54, 13.36], [-6.72, -4.24, 14.21], [-6.72, -9.27, 14.46], [-4.8, -1.95, 15.11], [-4.8, -6.98, 15.36], [-6.72, -0.68, 16.21], [-6.72, -5.22, 16.48], [-4.8, -3.47, 17.13], [-6.72, -9.08, 18.16], [-4.8, -10.83, 18.81], [-4.8, -6.29, 19.08], [-6.72, -1.37, 19.93], [-6.72, -7.56, 20.18], [-4.8, -3.66, 20.83], [-4.8, -9.85, 21.08], [-6.72, -4.93, 21.93], [-6.72, -0.39, 22.2], [-4.8, -2.14, 22.85], [-6.72, -7.8, 23.85], [-4.79, -6.01, 24.51], [-4.79, -10.57, 24.84], [-6.71, -4.28, 25.6], [-6.72, -9.24, 25.9], [-4.81, -1.82, 26.58], [-4.81, -7.02, 26.76], [-6.72, -0.66, 27.77], [-6.72, -5.21, 27.86], [-4.78, -3.49, 28.53], [-10.57, -9.14, 6.71], [-8.65, -10.79, 7.4], [-8.65, -6.27, 7.45], [-2.88, -1.45, 8.52], [-2.89, -7.39, 8.64], [-8.64, -3.62, 9.39], [-8.64, -9.91, 9.67], [-2.88, -4.97, 10.42], [-2.89, -0.42, 10.76], [-0.97, -2.2, 11.44], [-2.88, -7.75, 12.44], [-8.64, -6.0, 13.09], [-8.64, -10.54, 13.36], [-2.88, -4.24, 14.21], [-10.56, -9.27, 14.46], [-0.96, -1.95, 15.11], [-8.64, -6.98, 15.36], [-2.88, -0.68, 16.21], [-2.88, -5.22, 16.48], [-8.64, -3.47, 17.13], [-10.56, -9.08, 18.16], [-8.64, -10.83, 18.81], [-8.64, -6.29, 19.08], [-2.88, -1.37, 19.93], [-2.88, -7.56, 20.18], [-8.64, -3.66, 20.83], [-8.64, -9.85, 21.08], [-2.88, -4.93, 21.93], [-2.88, -0.39, 22.2], [-0.96, -2.14, 22.85], [-2.88, -7.8, 23.88], [-8.63, -6.02, 24.51], [-8.64, -10.57, 24.84], [-2.88, -4.28, 25.6], [-10.55, -9.27, 25.91], [-0.95, -1.82, 26.58], [-8.62, -7.02, 26.77], [-2.88, -0.66, 27.71], [-2.88, -5.16, 27.89], [-8.66, -3.5, 28.53], [-0.44, -0.22, 58.13], [-1.71, -2.46, 56.46], [-2.97, -0.21, 54.68], [-8.08, -4.7, 52.92], [-1.67, -2.46, 51.24], [-2.98, -0.22, 48.22], [-8.09, -4.71, 46.53], [-1.69, -2.46, 44.75], [-2.96, -0.22, 42.98], [-4.23, -2.46, 41.3], [-1.7, -2.46, 38.28], [-2.97, -0.22, 36.6], [-0.4, -0.2, 34.8], [-1.63, -2.43, 33.06], [-2.92, -0.23, 31.34], [-4.27, -2.46, 58.13], [-5.54, -4.7, 56.46], [-6.81, -2.46, 54.68], [-4.24, -6.95, 52.92], [-5.51, -4.7, 51.24], [-6.82, -2.46, 48.22], [-4.25, -6.95, 46.53], [-5.52, -4.71, 44.75], [-6.8, -2.46, 42.98], [-8.07, -4.7, 41.3], [-5.54, -4.71, 38.28], [-6.81, -2.46, 36.6], [-4.26, -2.46, 34.82], [-5.53, -4.7, 33.06], [-6.76, -2.43, 31.38], [-4.27, -6.95, 58.13], [-5.54, -9.19, 56.46], [-6.81, -6.95, 54.68], [-0.4, -0.22, 52.92], [-5.51, -9.19, 51.24], [-6.82, -6.95, 48.22], [-0.42, -0.22, 46.53], [-5.52, -9.19, 44.75], [-6.8, -6.95, 42.98], [-8.07, -9.19, 41.3], [-5.54, -9.2, 38.28], [-6.81, -6.95, 36.6], [-4.22, -6.97, 34.81], [-5.5, -9.21, 33.01], [-6.77, -6.95, 31.33], [-8.11, -4.71, 58.13], [-9.38, -6.95, 56.46], [-2.97, -4.7, 54.68], [-8.08, -9.19, 52.92], [-9.35, -6.95, 51.24], [-2.98, -4.71, 48.22], [-8.09, -9.19, 46.53], [-9.36, -6.95, 44.75], [-2.96, -4.7, 42.98], [-4.23, -6.95, 41.3], [-9.38, -6.95, 38.28], [-2.97, -4.71, 36.6], [-8.08, -4.72, 34.82], [-9.35, -6.99, 33.04], [-2.92, -4.73, 31.44], [-8.11, -9.19, 58.13], [-5.54, -0.22, 56.46], [-10.65, -9.19, 54.68], [-4.24, -2.46, 52.92], [-5.51, -0.22, 51.24], [-10.66, -9.2, 48.22], [-4.25, -2.46, 46.53], [-5.52, -0.22, 44.75], [-10.64, -9.19, 42.98], [-0.39, -0.22, 41.3], [-5.54, -0.22, 38.28], [-10.65, -9.19, 36.6], [-8.04, -9.2, 34.82], [-5.47, -0.21, 33.03], [-10.59, -9.2, 31.31]], "largest_force_eV_per_A": 0.022}, "notes_on_the_results": {"warnings": ["Spin–orbit coupling may close or invert Bi₂Te₂Se's gap, so its edges may be out by a few tenths of an eV.", "The comparison with measurements had no search of the whole zone, and took every spin–orbit shift from r²SCAN, so it doesn't test how the edges of Bi₂Te₂Se are found here."]}, "run_times": ["structure search with the learned potential PET-MAD and D3 (155 atoms): 208 s on 16 vCPUs (AMD EPYC).", "r²SCAN+rVV10 potentials and edges of a bulk crystal in our DFT code, 2 runs (5 to 20 atoms): 6 to 8 s each on 16 vCPUs (AMD EPYC).", "HSE06 band edges of a bulk crystal in our DFT code, 2 runs (5 to 20 atoms): 10 to 18 s each on 16 vCPUs (AMD EPYC).", "r²SCAN+rVV10 relaxation of a slab in our DFT code, 3 runs (75 to 155 atoms): 47 to 455 s each on 16 vCPUs (AMD EPYC, Intel Xeon).", "r²SCAN+rVV10 single point of a slab in our DFT code, 3 runs (75 to 155 atoms): 49 to 673 s each on 16 vCPUs (AMD EPYC, Intel Xeon).", "HSE06 band edges of Sb₂S₃, at listed points and over the zone, in our DFT code (20 atoms): 21 s on 16 vCPUs (AMD EPYC).", "HSE06 band edges of Bi₂Te₂Se, at listed points and over the zone, in our DFT code (5 atoms): 17 s on 16 vCPUs (Intel Xeon).", "HSE06 band edges of Bi₂Te₂Se over the zone, without and with spin–orbit coupling, each started from r²SCAN, in our DFT code (5 atoms): 172 s on 16 vCPUs (Intel Xeon)."]}